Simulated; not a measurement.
{"series": "Wet etching by HF₂⁻, with 3 further water molecules: Si–NHSiH₃, with NH₂ or CH₃ on the centre", "what_changes": "the number of CH₃ groups on the centre", "about": "These values are gathered from the members' own records, and the series may have further members that aren't given here. A pair of members is compared in the methods that have both. The methods disagree on it if two put it in opposite orders, each by more than any stated margin, and it's otherwise too close to tell if one is within that margin. Signs are counted likewise. A percentage is null where the mean size is within the margin. Agreement between methods doesn't show that they're right.", "quantities": [{"quantity": "the free-energy barrier at 25 °C, in kJ/mol, as the largest rise from the separate reactants, their complex or an intermediate", "methods_and_checks": ["Each cluster is a free molecule, whose name gives the bond that breaks after a dash, or as atoms 1 and 2 of its SMILES, and one step's rate isn't a film's etch rate. The functionals' values are def2-TZVPD single points by PySCF 2.15.1, in SMD water unless another continuum is named, on B3LYP-D4's structures, which a learned potential proposed, and with B3LYP-D4's vibrations. Any CCSD(T) is Psi4 1.11's DLPNO, with MP2's correction to the basis limit and ωB97M-V's solvation. The separate reactants are the cluster alone, and the etchant with its waters, each at 1 mol/L but for water, which is pure. Every method's barrier is along the path whose top is the lowest found by ωB97M-V, though it may start from a minimum beside that path, and every method's highest free energy is on that same path, which needn't be the lowest by the other methods. These calculations missed their check against measurements. ωB97M-V's barriers are 13 kJ/mol (17%) off on average for molecules in water, and order 49 of 53 clearly different pairs rightly, but its differences are about as far off as the measured ones are large. Against films' etch rates it's 27 kJ/mol (30%) off for Si, Ge and their compounds, and 44 (54%) too low for metals' oxides. It orders only 24 of 35 clear pairs of films rightly, and wrongly makes nitride faster than silica in dilute HF, and Ge slower than Si in H₂O₂."]}, {"quantity": "the path's highest free energy above the separate reactants at 25 °C, in kJ/mol", "methods_and_checks": ["Each cluster is a free molecule, whose name gives the bond that breaks after a dash, or as atoms 1 and 2 of its SMILES, and one step's rate isn't a film's etch rate. The functionals' values are def2-TZVPD single points by PySCF 2.15.1, in SMD water unless another continuum is named, on B3LYP-D4's structures, which a learned potential proposed, and with B3LYP-D4's vibrations. Any CCSD(T) is Psi4 1.11's DLPNO, with MP2's correction to the basis limit and ωB97M-V's solvation. The separate reactants are the cluster alone, and the etchant with its waters, each at 1 mol/L but for water, which is pure. Every method's barrier is along the path whose top is the lowest found by ωB97M-V, though it may start from a minimum beside that path, and every method's highest free energy is on that same path, which needn't be the lowest by the other methods. These calculations missed their check against measurements. ωB97M-V's barriers are 13 kJ/mol (17%) off on average for molecules in water, and order 49 of 53 clearly different pairs rightly, but its differences are about as far off as the measured ones are large. Against films' etch rates it's 27 kJ/mol (30%) off for Si, Ge and their compounds, and 44 (54%) too low for metals' oxides. It orders only 24 of 35 clear pairs of films rightly, and wrongly makes nitride faster than silica in dilute HF, and Ge slower than Si in H₂O₂."], "members": [{"member": "Si(NH₂)₃–NHSiH₃", "ωB97M-V": 50.3, "PBE0-D3(BJ)": 42.3, "r²SCAN-D4": 31.2, "LC-ωPBE-D3(BJ)": 47.6, "CCSD(T)": 58.0, "ωB97M-V in C-PCM": 62.1}, {"member": "Si(CH₃)(NH₂)₂–NHSiH₃", "ωB97M-V": 62.5, "PBE0-D3(BJ)": 58.7, "r²SCAN-D4": 46.6, "LC-ωPBE-D3(BJ)": 62.4, "ωB97M-V in C-PCM": 67.6}, {"member": "Si(CH₃)₂(NH₂)–NHSiH₃", "ωB97M-V": 75.1, "PBE0-D3(BJ)": 72.1, "r²SCAN-D4": 60.7, "LC-ωPBE-D3(BJ)": 76.9, "ωB97M-V in C-PCM": 80.8}, {"member": "Si(CH₃)₃–NHSiH₃", "ωB97M-V": 86.4, "PBE0-D3(BJ)": 91.2, "r²SCAN-D4": 82.8, "LC-ωPBE-D3(BJ)": 89.2, "ωB97M-V in C-PCM": 98.3}], "agreement": {"margin": 4.0, "all methods": {"on_each_member's_sign": {"agree": 4, "disagree": 0}, "on_each_pair's_order": {"agree": 6, "disagree": 0}}, "PBE0-D3(BJ) against ωB97M-V": {"on_each_member's_sign": {"agree": 4, "disagree": 0}, "on_each_pair's_order": {"agree": 6, "disagree": 0}, "mean_difference": -2.5, "mean_absolute_difference_as_percent_of_the_mean_size": 7.1, "mean_absolute_difference_in_changes_between_members_as_percent_of_their_mean_size": 32.4}, "r²SCAN-D4 against ωB97M-V": {"on_each_member's_sign": {"agree": 4, "disagree": 0}, "on_each_pair's_order": {"agree": 6, "disagree": 0}, "mean_difference": -13.2, "mean_absolute_difference_as_percent_of_the_mean_size": 19.3, "mean_absolute_difference_in_changes_between_members_as_percent_of_their_mean_size": 39.7}, "LC-ωPBE-D3(BJ) against ωB97M-V": {"on_each_member's_sign": {"agree": 4, "disagree": 0}, "on_each_pair's_order": {"agree": 6, "disagree": 0}, "mean_difference": 0.45, "mean_absolute_difference_as_percent_of_the_mean_size": 2.7, "mean_absolute_difference_in_changes_between_members_as_percent_of_their_mean_size": 15.2}, "ωB97M-V in C-PCM against ωB97M-V": {"on_each_member's_sign": {"agree": 4, "disagree": 0}, "on_each_pair's_order": {"agree": 6, "disagree": 0}, "mean_difference": 8.62, "mean_absolute_difference_as_percent_of_the_mean_size": 12.6, "mean_absolute_difference_in_changes_between_members_as_percent_of_their_mean_size": 21.9}}}]}